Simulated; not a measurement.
{"formula": "P2TeS6", "space_group": "R3", "property": "Raman spectrum", "method": {"name": "harmonic modes at Γ, from force constants by displacements in r²SCAN+rVV10, and Born charges and Raman tensors by perturbation theory in r²SCAN, with Placzek's formula for a powder's areas at 532 nm and 300 K, off resonance", "program": "The DFT code, with our own scripts for the modes, their symmetries and their areas", "known_error": "In our tests on 40 insulators, half of 110 measured Raman lines were met within 1.4%, and nine in ten within 7%; the line of largest area was the one that is measured strongest in 8 of 10 crystals (whose spectra we took from memory), and no efficiency was set against a measured one."}, "notes": ["Strongest means of largest area. Widths aren't calculated, and a narrow line may stand taller.", "Only a few kinds of bond are examined in naming a mode's motion, so it may also stretch others.", "Stability away from Γ wasn't calculated.", "The values leave out spin–orbit coupling.", "The remaining notes are on the crystal's structure and ground state.", "The gap in r²SCAN+rVV10 is typically 20 to 30% too narrow, by our tests.", "With spin–orbit coupling a gap in r²SCAN+rVV10 is usually too narrow, so it needn't be nearer the real one than the gap without."], "caution": "Some of these results are doubtful; see the notes after them.", "structure": {"cell": {"a": 6.141, "c": 19.541}, "sites": [["P", "3a", 0, 0, 0], ["P", "3a", 0, 0, 0.1136], ["Te", "3a", 0, 0, 0.3896], ["S", "9b", 0, 0.6828, 0.1427], ["S", "9b", -0.0084, 0.3126, 0.9712]], "relaxed_in": "r²SCAN+rVV10", "starting_structure": "a guess, made by putting other elements into another crystal's structure, and relaxing or resizing it with learned potentials"}, "values": {"lines_allowed_by_symmetry": 16, "strongest_line_cm-1": 239, "strongest_line_percent_of_area": 36, "strongest_line_efficiency_1e-9_per_cm_per_sr": 6400, "total_efficiency_1e-9_per_cm_per_sr": 18000, "lines": [{"frequency_cm-1": 81, "symmetry": "E", "area_percent_of_strongest": 15, "kinetic_energy_and_motion": "S 97%; turns P₂S₆ groups"}, {"frequency_cm-1": 81, "symmetry": "A", "area_percent_of_strongest": "<1", "kinetic_energy_and_motion": "S 90%; turns P₂S₆ groups"}, {"frequency_cm-1": 119, "symmetry": "E", "area_percent_of_strongest": 5, "kinetic_energy_and_motion": "Te 53%, S 41%"}, {"frequency_cm-1": 127, "symmetry": "A", "area_percent_of_strongest": 67, "kinetic_energy_and_motion": "S 99%; bends P₂S₆ groups"}, {"frequency_cm-1": 134, "symmetry": "A", "area_percent_of_strongest": 1, "kinetic_energy_and_motion": "P 43%, Te 42%, S 15%"}, {"frequency_cm-1": 152, "symmetry": "E", "area_percent_of_strongest": 1, "kinetic_energy_and_motion": "S 85%; bends P₂S₆ groups"}, {"frequency_cm-1": 179, "symmetry": "E", "area_percent_of_strongest": 18, "kinetic_energy_and_motion": "S 75%, P 21%; bends P₂S₆ groups"}, {"frequency_cm-1": 233, "symmetry": "E", "area_percent_of_strongest": 34, "kinetic_energy_and_motion": "S 87%; bends P₂S₆ groups"}, {"frequency_cm-1": 239, "symmetry": "A", "area_percent_of_strongest": 100, "kinetic_energy_and_motion": "S 95%; bends P₂S₆ groups"}, {"frequency_cm-1": 264, "symmetry": "E", "area_percent_of_strongest": 5, "kinetic_energy_and_motion": "S 87%; bends P₂S₆ groups"}, {"frequency_cm-1": 306, "symmetry": "A", "area_percent_of_strongest": "<1", "kinetic_energy_and_motion": "S 72%, P 16%; bends P₂S₆ groups"}, {"frequency_cm-1": 369, "symmetry": "A", "area_percent_of_strongest": 4, "kinetic_energy_and_motion": "S 80%, P 20%; stretches P–P"}, {"frequency_cm-1": 438, "symmetry": "A", "area_percent_of_strongest": "<1", "kinetic_energy_and_motion": "S 74%, P 25%; stretches P–S symmetrically"}, {"frequency_cm-1": 539, "symmetry": "E", "area_percent_of_strongest": 5, "kinetic_energy_and_motion": "P 61%, S 38%; stretches P–S antisymmetrically"}, {"frequency_cm-1": 555, "symmetry": "A", "area_percent_of_strongest": 1, "kinetic_energy_and_motion": "P 75%, S 25%; stretches P–S symmetrically"}, {"frequency_cm-1": 568, "symmetry": "E", "area_percent_of_strongest": 18, "kinetic_energy_and_motion": "P 60%, S 40%; stretches P–S antisymmetrically"}], "optical_modes_by_where_symmetry_allows_them": {"Raman and infrared": "8A + 8E"}, "mean_electronic_permittivity": 7.79}, "ground_state": {"method": "r²SCAN+rVV10", "program": "dft", "energy_above_hull_meV_per_atom": 0, "magnetic_order": "none"}, "notes_on_the_results": {"notes": ["The line at 127 cm⁻¹ is 67% as strong as the strongest, so the calculation's error could make them change places.", "In the vibration at 239 cm⁻¹, with the largest move of an atom taken as 0.1 Å, the first-order changes of length include +0.07 Å for P–P (2.22 Å long) and +0.09 Å for Te–S (2.69 to 2.71 Å long).", "For the three strongest lines, the sites with at least 15% of the kinetic energy are: S2 (50%) and S1 (45%) in the A line at 239 cm⁻¹; S2 (53%) and S1 (46%) in the A line at 127 cm⁻¹; S2 (45%) and S1 (42%) in the E line at 233 cm⁻¹. An element's sites are numbered in the structure's order.", "With a least direct gap of only 1.97 eV in r²SCAN+rVV10, the Raman strengths are rough, and in our test a gap of 1.2 eV gave ZnO the wrong strongest line. They grow fast as a gap narrows, so any error in the gap shows in them, and a laser of 2.33 eV that is near the real gap, or above it, gives other strengths, by resonance.", "Polar modes are given at their transverse frequencies, with only the Raman area that is scattered within about 15 cm⁻¹ of those. Their longitudinal and oblique waves scatter at other frequencies, up to 596 cm⁻¹, and are left out of the lines, the total and the shares."]}, "run_times": {"this_property": ["r²SCAN+rVV10 finite-difference Γ-point phonons with their ground state (9 atoms, 81 k-points): 38 s on 16 vCPUs (AMD EPYC).", "r²SCAN DFPT permittivity and Born charges with their ground state (9 atoms, 81 k-points, further k-points of its own for the field's response): 10 s on 16 vCPUs (AMD EPYC).", "r²SCAN DFPT Raman tensors and χ⁽²⁾ with their ground state (9 atoms, 4×4×4 k-mesh, further k-points of its own for the field's response): 36 s on 16 vCPUs (AMD EPYC).", "Together these used 22 vCPU-minutes."]}}